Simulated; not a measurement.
{"formula": "Y4(Te4O10)(SO4)4", "space_group": "P-1", "property": "effective masses", "method": {"name": "r²SCAN without spin–orbit coupling or phonons, as the bare bands' conductivity masses, averaged over each edge's carriers at 300 K", "program": "The DFT code and BoltzTraP2 26.3.1", "known_error": "We have no test on bands as narrow as its holes', whose masses depend strongly on the functional, and whose real carriers often hop as small polarons, while in our tests the electrons' masses of 12 semiconductors were 8% off HSE06's."}, "notes": ["A carrier's mass is the harmonic mean over directions.", "The distance to the next band is the least at one k-point, among the states within 0.1 eV of the edge.", "Spin–orbit coupling on its heavy atoms can change the masses markedly.", "Coordinates of k are in the reciprocal axes of the conventional cell.", "The remaining notes are on the crystal's structure and ground state.", "The gap in r²SCAN is typically 20 to 30% too narrow, by our tests."], "values": {"electron_mass_mₑ": 1.3, "electron_masses_by_direction_mₑ": {"along c": 0.51, "at 2° from a": 4.5, "normal to the ac plane": 21}, "electron_density_of_states_mass_mₑ": 3.4, "effective_density_of_conduction_states_at_300_K_per_cm3": 1.6e+20, "conduction_bottom_at": "near k = (0.44, 0.29, −0.02)", "distance_to_the_next_conduction_band_eV": 0.59, "hole_mass_mₑ": 6.6, "hole_masses_by_direction_mₑ": {"at 2° from the normal to the ab plane": 4.0, "at 4° from a": 7.1, "at 4° from the normal to the ac plane": 15}, "hole_density_of_states_mass_mₑ": 6.5, "effective_density_of_valence_states_at_300_K_per_cm3": 4.1e+20, "valence_top_at": "near k = (0.44, 0.29, −0.02)", "distance_to_the_next_valence_band_eV": 0.01}, "structure": {"cell": {"a": 5.409, "b": 8.323, "c": 13.387, "alpha": 88.66, "beta": 87.47, "gamma": 72.68}, "sites": [["Y", "2i", 0.0947, 0.2302, 0.3794], ["Y", "2i", 0.235, 0.2239, 0.8737], ["Te", "2i", 0.4484, 0.5724, 0.3626], ["Te", "2i", 0.458, 0.4465, 0.1157], ["S", "2i", 0.1115, 0.0852, 0.1261], ["S", "2i", 0.2688, 0.0786, 0.6213], ["O", "2i", 0.0487, 0.1886, 0.2176], ["O", "2i", 0.1069, 0.9788, 0.8939], ["O", "2i", 0.1316, 0.588, 0.1318], ["O", "2i", 0.1472, 0.1652, 0.7137], ["O", "2i", 0.1543, 0.9458, 0.5967], ["O", "2i", 0.154, 0.1965, 0.0439], ["O", "2i", 0.2204, 0.2065, 0.5396], ["O", "2i", 0.2581, 0.5638, 0.5781], ["O", "2i", 0.3087, 0.4033, 0.3314], ["O", "2i", 0.3498, 0.9449, 0.1393], ["O", "2i", 0.3918, 0.4065, 0.9623], ["O", "2i", 0.4114, 0.4202, 0.773], ["O", "2i", 0.45, 0.9922, 0.3669]], "relaxed_in": "r²SCAN", "starting_structure": "a guess, made by putting other elements into another crystal's structure, and relaxing or resizing it with learned potentials"}, "ground_state": {"method": "r²SCAN", "program": "dft", "energy_above_hull_meV_per_atom": 0, "magnetic_order": "none"}, "run_times": {"this_property": ["r²SCAN single point with band energies, 6 runs (38 atoms, 24 k-points): from 13 s (bands at 2 k-points) to 3.0 min (bands at 320 k-points) on 16 vCPUs, summing to 6.8 min.", "BoltzTraP2, band interpolation and Boltzmann transport (38 atoms, 12 bands, 572 irreducible k-points): 6 s on 4 vCPUs (AMD EPYC).", "Together these used 1.8 vCPU-hours."]}}